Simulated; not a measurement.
{"series": "Diffusion of C along the (11-22)[1-100] symmetric tilt boundary of metals", "what_changes": "the host", "about": "These values are gathered from the members' own records, and the series may have further members that aren't given here. A pair of members is compared in the methods that have both. The methods disagree on it if two put it in opposite orders, each by more than any stated margin, and it's otherwise too close to tell if one is within that margin. Signs are counted likewise. A percentage is null where the mean size is within the margin. Agreement between methods doesn't show that they're right.", "quantities": [{"quantity": "activation energy in the easiest direction, in eV", "methods_and_checks": [{"for": ["Co (hcp)"], "about": "Each activation energy counts from the lowest state in its own cell, so a boundary that binds the mover can have a higher one than the crystal and still carry more. H, B, C, N and O were made to travel only as interstitials. This sort missed its lab check, of activation energies in metals. Differences between guests in one metal were off by 0.41 eV, or 148% of their measured size. Differences between metals' self-diffusion were off by 0.50 eV, or 54% of their measured size. Most guests' measurements are of the triple product, which includes segregation, and were compared with the route's top over the guest in the perfect crystal. The median of three of our higher-energy boundaries stood for a polycrystal. Each was taken in its easiest direction, though a real polycrystal needs the harder ones too."}, {"for": ["Ru (hcp)"], "about": "r²SCAN forms and saddles in the DFT code, from a learned potential's search, with the other methods as single points on those structures, scaled to their own lattices. They're at 0 K, with one defect in a small periodic cell. Each activation energy counts from the lowest state in its own cell, so a boundary that binds the mover can have a higher one than the crystal and still carry more. H, B, C, N and O were made to travel only as interstitials. This sort missed its lab check, of activation energies in metals. Differences between guests in one metal were off by 0.41 eV, or 148% of their measured size. Differences between metals' self-diffusion were off by 0.50 eV, or 54% of their measured size. Most guests' measurements are of the triple product, which includes segregation, and were compared with the route's top over the guest in the perfect crystal. The median of three of our higher-energy boundaries stood for a polycrystal. Each was taken in its easiest direction, though a real polycrystal needs the harder ones too."}], "members": [{"member": "Co (hcp)"}, {"member": "Ru (hcp)", "r²SCAN": 1.56, "PBEsol": 1.81, "RPBE": 1.49}]}, {"quantity": "segregation energy of the lowest state, in eV (negative where it's bound)", "methods_and_checks": [{"for": ["Co (hcp)"], "about": "Each activation energy counts from the lowest state in its own cell, so a boundary that binds the mover can have a higher one than the crystal and still carry more. H, B, C, N and O were made to travel only as interstitials. This sort missed its lab check, of activation energies in metals. Differences between guests in one metal were off by 0.41 eV, or 148% of their measured size. Differences between metals' self-diffusion were off by 0.50 eV, or 54% of their measured size. Most guests' measurements are of the triple product, which includes segregation, and were compared with the route's top over the guest in the perfect crystal. The median of three of our higher-energy boundaries stood for a polycrystal. Each was taken in its easiest direction, though a real polycrystal needs the harder ones too."}, {"for": ["Ru (hcp)"], "about": "r²SCAN forms and saddles in the DFT code, from a learned potential's search, with the other methods as single points on those structures, scaled to their own lattices. They're at 0 K, with one defect in a small periodic cell. Each activation energy counts from the lowest state in its own cell, so a boundary that binds the mover can have a higher one than the crystal and still carry more. H, B, C, N and O were made to travel only as interstitials. This sort missed its lab check, of activation energies in metals. Differences between guests in one metal were off by 0.41 eV, or 148% of their measured size. Differences between metals' self-diffusion were off by 0.50 eV, or 54% of their measured size. Most guests' measurements are of the triple product, which includes segregation, and were compared with the route's top over the guest in the perfect crystal. The median of three of our higher-energy boundaries stood for a polycrystal. Each was taken in its easiest direction, though a real polycrystal needs the harder ones too."}], "members": [{"member": "Co (hcp)"}, {"member": "Ru (hcp)", "r²SCAN": -0.87, "PBEsol": -0.98, "RPBE": -0.79}]}, {"quantity": "activation energy in the easiest direction less the perfect crystal's, in eV", "methods_and_checks": [{"for": ["Co (hcp)"], "about": "Each activation energy counts from the lowest state in its own cell, so a boundary that binds the mover can have a higher one than the crystal and still carry more. H, B, C, N and O were made to travel only as interstitials. This sort missed its lab check, of activation energies in metals. Differences between guests in one metal were off by 0.41 eV, or 148% of their measured size. Differences between metals' self-diffusion were off by 0.50 eV, or 54% of their measured size. Most guests' measurements are of the triple product, which includes segregation, and were compared with the route's top over the guest in the perfect crystal. The median of three of our higher-energy boundaries stood for a polycrystal. Each was taken in its easiest direction, though a real polycrystal needs the harder ones too."}, {"for": ["Ru (hcp)"], "about": "r²SCAN forms and saddles in the DFT code, from a learned potential's search, with the other methods as single points on those structures, scaled to their own lattices. They're at 0 K, with one defect in a small periodic cell. Each activation energy counts from the lowest state in its own cell, so a boundary that binds the mover can have a higher one than the crystal and still carry more. H, B, C, N and O were made to travel only as interstitials. This sort missed its lab check, of activation energies in metals. Differences between guests in one metal were off by 0.41 eV, or 148% of their measured size. Differences between metals' self-diffusion were off by 0.50 eV, or 54% of their measured size. Most guests' measurements are of the triple product, which includes segregation, and were compared with the route's top over the guest in the perfect crystal. The median of three of our higher-energy boundaries stood for a polycrystal. Each was taken in its easiest direction, though a real polycrystal needs the harder ones too."}], "members": [{"member": "Co (hcp)"}, {"member": "Ru (hcp)", "r²SCAN": 0.1, "PBEsol": 0.23, "RPBE": 0.09}]}, {"quantity": "activation energy of that mover's dilute flux in the easiest direction less the perfect crystal's, in eV (with the segregation energy counted)", "methods_and_checks": [{"for": ["Co (hcp)"], "about": "Each activation energy counts from the lowest state in its own cell, so a boundary that binds the mover can have a higher one than the crystal and still carry more. H, B, C, N and O were made to travel only as interstitials. This sort missed its lab check, of activation energies in metals. Differences between guests in one metal were off by 0.41 eV, or 148% of their measured size. Differences between metals' self-diffusion were off by 0.50 eV, or 54% of their measured size. Most guests' measurements are of the triple product, which includes segregation, and were compared with the route's top over the guest in the perfect crystal. The median of three of our higher-energy boundaries stood for a polycrystal. Each was taken in its easiest direction, though a real polycrystal needs the harder ones too."}, {"for": ["Ru (hcp)"], "about": "r²SCAN forms and saddles in the DFT code, from a learned potential's search, with the other methods as single points on those structures, scaled to their own lattices. They're at 0 K, with one defect in a small periodic cell. Each activation energy counts from the lowest state in its own cell, so a boundary that binds the mover can have a higher one than the crystal and still carry more. H, B, C, N and O were made to travel only as interstitials. This sort missed its lab check, of activation energies in metals. Differences between guests in one metal were off by 0.41 eV, or 148% of their measured size. Differences between metals' self-diffusion were off by 0.50 eV, or 54% of their measured size. Most guests' measurements are of the triple product, which includes segregation, and were compared with the route's top over the guest in the perfect crystal. The median of three of our higher-energy boundaries stood for a polycrystal. Each was taken in its easiest direction, though a real polycrystal needs the harder ones too."}], "members": [{"member": "Co (hcp)"}, {"member": "Ru (hcp)", "r²SCAN": -0.77, "PBEsol": -0.75, "RPBE": -0.69}]}]}